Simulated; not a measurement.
{"formula": "Ti5Sb3Se", "space_group": "P6_3/mcm", "property": "Bader charges", "method": {"name": "r²SCAN, with Bader's analysis of the density", "program": "our DFT code", "known_error": "In our tests on over 100 crystals, our DFT code's and VASP's mean charges of an element differed by 0.01 e in the median, and by about 0.3 e at most, in perchlorates, where our DFT code's match a calculation with all the electrons."}, "notes": ["Sites are numbered by element in the order of the structure's list, and are given only where an element's atoms differ by 0.05 e or more.", "A Bader charge is not an oxidation state: in a salt it's usually smaller, and in an alloy it also counts how the atoms share the space.", "Our own script averages the atoms' charges, and gives any maximum of the density on a bond between two like atoms of a non-metal or metalloid to those atoms.", "Electrons between the atoms, as in an electride, count as an atom's unless the density has a maximum there.", "The values leave out spin–orbit coupling."], "caution": "The crystal's structure or ground state is in some doubt; see the notes after the results.", "values": {"mean_charges_e": {"Ti": 1.16, "Sb": -1.51, "Se": -1.27}, "charges_of_unlike_sites_e": {"Ti1": 1.04, "Ti2": 1.24}, "mean_basin_volumes_Å3": {"Ti": 11.9, "Sb": 28.5, "Se": 20.5}}, "structure": {"cell": {"a": 8.089, "c": 5.842}, "sites": [["Ti", "4d", "1/3", "2/3", 0], ["Ti", "6g", 0.2599, 0, 0.25], ["Sb", "6g", 0.6021, 0, 0.25], ["Se", "2b", 0, 0, 0]], "relaxed_in": "r²SCAN", "starting_structure": "a guess, made by putting other elements into another crystal's structure, and relaxing or resizing it with learned potentials"}, "ground_state": {"method": "r²SCAN", "program": "our DFT code", "energy_above_hull_meV_per_atom": 64, "magnetic_order": "ferromagnetic", "kind_of_order_is_decided_in_this_method": false}, "notes_on_the_results": {"notes": ["The remaining notes are on the crystal's structure and ground state.", "The magnetic order is undecided, since the lowest states are too close to rank with confidence. DFT often gives a metal weak moments that the real one lacks, so this one's may not be real."]}, "run_times": {"this_property": ["Our DFT code, r²SCAN single point with Bader charges (18 atoms, 324 k-points, spin-polarised): 88 s on 16 vCPUs (Intel Xeon)."]}}